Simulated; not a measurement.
{"formula": "SrAl2B28", "space_group": "P1", "property": "Bader charges", "method": {"name": "r²SCAN, with Bader's analysis of the density", "program": "our DFT code", "known_error": "In our tests on over 100 crystals, our DFT code's and VASP's mean charges of an element differed by 0.01 e in the median, and by about 0.3 e at most, in perchlorates, where our DFT code's match a calculation with all the electrons."}, "notes": ["Sites are numbered by element in the order of the structure's list, and are given only where an element's atoms differ by 0.05 e or more.", "A Bader charge is not an oxidation state: in a salt it's usually smaller, and in an alloy it also counts how the atoms share the space.", "Our own script averages the atoms' charges, and gives any maximum of the density on a bond between two like atoms of a non-metal or metalloid to those atoms."], "values": {"mean_charges_e": {"Sr": 1.41, "Al": 2.4, "B": -0.22}, "charges_of_unlike_sites_e": {"Al1": 2.43, "Al2": 2.44, "Al3": 2.43, "Al4": 2.3, "B1": -0.09, "B2": -0.28, "B3": -0.1, "B4": -0.14, "B5": -0.02, "B6": -0.03, "B7": -0.13, "B8": -0.1, "B9": -0.12, "B10": 0.0, "B11": -0.1, "B12": -0.37, "B13": -0.35, "B14": -0.7, "B15": -0.07, "B16": -0.06, "B17": -0.07, "B18": -0.35, "B19": -0.16, "B20": -0.12, "B21": -0.1, "B22": -0.34, "B23": -0.32, "B24": -0.01, "B25": -0.12, "B26": -0.12, "B27": -0.71, "B28": -0.02, "B29": -0.34, "B30": -0.85, "B31": -0.08, "B32": -0.17, "B33": -0.61, "B34": -0.39, "B35": 0.09, "B36": -0.41, "B37": -0.29, "B38": -0.13, "B39": -0.26, "B40": -0.87, "B41": -0.17, "B42": -0.08, "B43": -0.05, "B44": -0.54, "B45": -0.26, "B46": -0.35, "B47": -0.33, "B48": -0.26, "B49": -0.13, "B50": -0.1, "B51": 0.1, "B52": -0.36, "B53": -0.2, "B54": -0.04, "B55": -0.16, "B56": -0.1}, "mean_basin_volumes_Å3": {"Sr": 14.4, "Al": 4.3, "B": 8.2}}, "structure": {"cell": {"a": 7.274, "b": 7.278, "c": 10.983, "alpha": 103.58, "beta": 100.69, "gamma": 111.15}, "sites": [["Sr", "1a", 0.0007, 0.0016, 0.0015], ["Sr", "1a", 0.2049, 0.4662, 0.2649], ["Al", "1a", 0.5605, 0.1774, 0.6153], ["Al", "1a", 0.5871, 0.4731, 0.8855], ["Al", "1a", 0.6277, 0.7744, 0.1527], ["Al", "1a", 0.9362, 0.5206, 0.5802], ["B", "1a", 0.004, 0.864, 0.494], ["B", "1a", 0.2003, 0.5985, 0.7734], ["B", "1a", 0.2033, 0.251, 0.4364], ["B", "1a", 0.2047, 0.0905, 0.2745], ["B", "1a", 0.2051, 0.7575, 0.9335], ["B", "1a", 0.2202, 0.3606, 0.7958], ["B", "1a", 0.2214, 0.1106, 0.5482], ["B", "1a", 0.2253, 0.6162, 0.0488], ["B", "1a", 0.2329, 0.371, 0.9647], ["B", "1a", 0.2326, 0.8653, 0.2986], ["B", "1a", 0.2415, 0.8696, 0.465], ["B", "1a", 0.3505, 0.6074, 0.9261], ["B", "1a", 0.3588, 0.11, 0.4241], ["B", "1a", 0.3709, 0.2804, 0.7076], ["B", "1a", 0.373, 0.6788, 0.6789], ["B", "1a", 0.3774, 0.5194, 0.525], ["B", "1a", 0.3812, 0.0209, 0.0238], ["B", "1a", 0.3825, 0.7921, 0.2101], ["B", "1a", 0.3839, 0.1812, 0.1856], ["B", "1a", 0.4043, 0.2853, 0.0506], ["B", "1a", 0.409, 0.7864, 0.5484], ["B", "1a", 0.515, 0.5195, 0.6769], ["B", "1a", 0.5178, 0.0226, 0.1791], ["B", "1a", 0.5616, 0.1891, 0.9662], ["B", "1a", 0.5643, 0.9407, 0.719], ["B", "1a", 0.5681, 0.4436, 0.2204], ["B", "1a", 0.5715, 0.18, 0.807], ["B", "1a", 0.5725, 0.697, 0.4687], ["B", "1a", 0.5858, 0.6902, 0.3126], ["B", "1a", 0.6112, 0.7773, 0.9566], ["B", "1a", 0.6274, 0.7715, 0.7975], ["B", "1a", 0.6297, 0.0234, 0.0473], ["B", "1a", 0.634, 0.286, 0.4588], ["B", "1a", 0.6309, 0.5262, 0.5488], ["B", "1a", 0.6367, 0.2741, 0.2999], ["B", "1a", 0.6789, 0.441, 0.0904], ["B", "1a", 0.6896, 0.9474, 0.5892], ["B", "1a", 0.7935, 0.1777, 0.2169], ["B", "1a", 0.7946, 0.6863, 0.7193], ["B", "1a", 0.8219, 0.6728, 0.0613], ["B", "1a", 0.8163, 0.2829, 0.0811], ["B", "1a", 0.8185, 0.4437, 0.2433], ["B", "1a", 0.8217, 0.9487, 0.7427], ["B", "1a", 0.8276, 0.1883, 0.5559], ["B", "1a", 0.8253, 0.7878, 0.5862], ["B", "1a", 0.8412, 0.3585, 0.8388], ["B", "1a", 0.848, 0.8559, 0.345], ["B", "1a", 0.9657, 0.6011, 0.8037], ["B", "1a", 0.9645, 0.0922, 0.3029], ["B", "1a", 0.9746, 0.6011, 0.9693], ["B", "1a", 0.9752, 0.1016, 0.4708], ["B", "1a", 0.9753, 0.3525, 0.7203], ["B", "1a", 0.9804, 0.8501, 0.2223], ["B", "1a", 0.9944, 0.213, 0.8314], ["B", "1a", 0.9938, 0.3737, 0.9907], ["B", "1a", 0.9991, 0.7096, 0.3344]], "relaxed_in": "r²SCAN", "starting_structure": "a guess, made by putting other elements into another crystal's structure, and relaxing or resizing it with learned potentials"}, "ground_state": {"method": "r²SCAN", "program": "our DFT code", "energy_above_hull_meV_per_atom": 4, "magnetic_order": "none"}, "notes_on_the_results": {"notes": ["The remaining notes are on the crystal's structure and ground state.", "At its size, the gap in r²SCAN is typically 20 to 40% too narrow, by our tests, and can be under half the real one."]}, "run_times": {"this_property": ["Our DFT code, r²SCAN single point with Bader charges (62 atoms, 100 k-points): 1.8 min on 16 vCPUs (Intel Xeon)."]}}